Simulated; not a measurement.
{"formula": "Ti6MnP2", "space_group": "P-62m", "property": "Bader charges", "method": {"name": "r²SCAN, with Bader's analysis of the density", "program": "our DFT code", "known_error": "In our tests on over 100 crystals, our DFT code's and VASP's mean charges of an element differed by 0.01 e in the median, and by about 0.3 e at most, in perchlorates, where our DFT code's match a calculation with all the electrons."}, "notes": ["Sites are numbered by element in the order of the structure's list, and are given only where an element's atoms differ by 0.05 e or more.", "A Bader charge is not an oxidation state: in a salt it's usually smaller, and in an alloy it also counts how the atoms share the space.", "Our own script averages the atoms' charges, and gives any maximum of the density on a bond between two like atoms of a non-metal or metalloid to those atoms.", "Electrons between the atoms, as in an electride, count as an atom's unless the density has a maximum there.", "The remaining notes are on the crystal's structure and ground state.", "r²SCAN can give a metal moments that are too large, or that the real one lacks, and can choose the wrong order."], "values": {"mean_charges_e": {"Ti": 1.05, "Mn": -2.22, "P": -2.03}, "charges_of_unlike_sites_e": {"Ti1": 1.12, "Ti2": 0.97}, "mean_basin_volumes_Å3": {"Ti": 11.6, "Mn": 21.3, "P": 21.9}}, "structure": {"cell": {"a": 6.766, "c": 3.397}, "sites": [["Ti", "3f", 0.4173, 0, 0], ["Ti", "3g", 0.7464, 0, 0.5], ["Mn", "1a", 0, 0, 0], ["P", "2d", "1/3", "2/3", 0.5]], "relaxed_in": "r²SCAN", "starting_structure": "a guess, made by putting other elements into a structure that a learned potential had relaxed, and scaling its cell"}, "ground_state": {"method": "r²SCAN", "program": "our DFT code", "energy_above_hull_meV_per_atom": 84, "magnetic_order": "ferromagnetic"}, "run_times": {"this_property": ["Our DFT code, r²SCAN single point with Bader charges (9 atoms, 960 k-points, spin-polarised): 2.9 min on 4 vCPUs (AMD EPYC)."]}}